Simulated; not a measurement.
{"material": "P4/nmm LaCuOS(001) on F-43m DyNiSb(100)", "family": "junctions of semiconductors and insulators", "design": {"substrate": "DyNiSb", "film": "LaCuOS", "fit": 1}, "method": "One abrupt interface between two stoichiometric slabs in vacuum, at 0 K, with the film strained to the substrate. Indices are on the axes of each space group's standard setting. Each crystal was relaxed beforehand in r²SCAN+rVV10 in VASP. The learned potential PET-MAD ranked its faces and endings, and with D3 chose the arrangement, and but for magnetic metals and some other magnets set the film's thinning and inner displacements and each slab's far face, which DFT holds as they are. r²SCAN+rVV10 in our DFT code (PAW, 480 eV, dipole correction) relaxed up to 6 Å on each side of the interface, and the same atoms of each slab alone, for up to three pairs of endings. The values are those of the pair with the highest work of separation less the cost of its two cuts, which is the potential's less what the bare slabs gain in DFT. That pair's bare film is then compared, by its shape, with a table, made once beforehand, of the substrates that this library's calculations relaxed for the same cut of its face. Here the most like of them lies clearly above the lowest in a cell that tiles this one, of those with no more paired anions. So the film is also started from that lowest slab, strained to fit, and relaxed and run in the same way as the search's. It ends 0.09 J/m² lower, so the work of separation, the film's bare levels and the dipole are that film's. The field that carries the film's band edges to the interface in the joined cell is still fitted with the search's own film. Band edges are those of the unstrained bulk crystals in HSE06, plus any spin–orbit shift, lined up by the atoms' potentials in each slab's middle, and followed to the interface along any field there. The spin–orbit shifts of DyNiSb and LaCuOS are from r²SCAN in VASP.", "check_against_measurements": {"summary": "The valence offsets were compared with published measurements on 103 pairs, whatever face was measured, and the conduction offsets on 40, many of them derived from measured gaps. They were 0.91 and 0.93 eV off (root mean square). Half of the valence offsets were within 0.38 eV, but 19 missed by over 1 eV, and the worst by 3.9 eV. Sorted afterwards, those with a face that is said to be made neutral by a partly filled plane, or with a warning of a field, did no better than predicting no change, and those with a gap of over 6 eV were about 1.2 eV off. The work and the dipole are unchecked. About a fifth of the library was added after this comparison: most of its magnets, ordered alloys and semimetals, every crystal of over 24 atoms, and those with Pr, Nd or a noble gas.", "properties": {"valence offset": {"bar": "missed, with a mean error in a change of 0.92 eV, against a bar of 0.35 and 1.76 for predicting no change", "least_change_taken_as_resolved": "0.95 eV"}, "conduction offset": {"bar": "missed, with a mean error in a change of 0.70 eV, against a bar of 0.35 and 1.42 for predicting no change", "least_change_taken_as_resolved": "0.95 eV"}}}, "known_limit": "Where our DFT code holds a lanthanide's 4f shell in the core, it uses pslibrary's PAW files with an added f projector. That projector was set by agreement with VASP, so a repeat in VASP isn't wholly independent. Our DFT code often warns that a k-mesh, which is shifted off Γ, lacks the crystal's symmetry. For 107 bulk crystals with that warning, the HSE06 gaps were within 0.1 eV of VASP's. Its effect on the slabs is untested.", "warnings": ["The 4f electrons of Dy are held in the core, as for a trivalent atom, by pslibrary's PAW files with an added f projector that was set by agreement with VASP.", "Nothing tests how far the two crystals would react in time, or whether this interface could be grown. Other faces, endings or oxygen contents can give very different values."], "caution": "Some of these results are doubtful; see the notes after them.", "substrate": {"formula": "DyNiSb", "space_group": "F-43m", "lattice_lengths_A": [6.294, 6.294, 6.294], "face": "(100)", "cells_in_the_ending": 2, "outer_planes_before_relaxing": "Ni, Dy₂Sb₂ at 1.6 Å", "on_the_relaxed_bare_face": "each element's outermost atom lies at a depth of 0.0 Å for Ni, 1.1 Å for Sb and 1.1 Å for Dy", "hse06_gap_eV": 0.43, "r2scan_rvv10_gap_without_spin_orbit_coupling_eV": 0.41, "spin_orbit_coupling_included": true, "bare_ionisation_energy_eV": 3.89, "bare_electron_affinity_eV": 3.45}, "film": {"formula": "LaCuOS", "space_group": "P4/nmm", "lattice_lengths_A": [3.965, 3.965, 8.464], "face": "(001)", "cells_in_the_ending": 1, "outer_planes_before_relaxing": "Cu, S at 1.3 Å, La at 3.0 Å (the cut goes through a plane of Cu₂, and leaves it partly filled, with Cu)", "on_the_relaxed_bare_face": "each element's outermost atom lies at a depth of 0.0 Å for Cu, 0.1 Å for S, 2.5 Å for La and 3.8 Å for O", "note": "The lattice lengths are the unstrained crystal's, and the bare levels the strained film's.", "hse06_gap_eV": 2.86, "r2scan_rvv10_gap_without_spin_orbit_coupling_eV": 1.91, "spin_orbit_coupling_included": true, "bare_ionisation_energy_eV": 5.71, "bare_electron_affinity_eV": 2.86}, "fit": "5 cells of LaCuOS(001) on 4 of DyNiSb(100), with [2-10] along [01-1], in 79.2 Å² and 204 atoms; the film is strained by +0.4% and +0.4% in the plane and −0.5% along its normal", "values": {"valence_offset_eV": -1.21, "conduction_offset_eV": 1.22, "work_of_separation_J_per_m2": 1.83, "shortest_distance_across_A": 2.2, "interface_dipole_eV": 0.62, "alignment": "straddling (type I), with the lower conduction edge in DyNiSb and the higher valence edge in DyNiSb"}, "standard_errors": {}, "definitions": {"valence_offset_eV": "The film's valence edge less the substrate's.", "conduction_offset_eV": "The film's conduction edge less the substrate's.", "work_of_separation_J_per_m2": "The energy to part the interface into two relaxed slabs, with the film still strained.", "shortest_distance_across_A": "The shortest distance between an atom of the substrate and one of the film.", "interface_dipole_eV": "How far joining raises the film's levels against the substrate's, from where a common vacuum level puts them."}, "search": ["the learned potential PET-MAD, with D3's dispersion, relaxed 32 placings, and has a work of separation of 2.01 J/m² for this one, against its own bare slabs", "DyNiSb(100) is made neutral by a partly filled outer plane, and ends, before relaxing and in 2 cells of its face, in Ni, Dy₂Sb₂ at 1.6 Å", "LaCuOS ends, before relaxing and in one cell of its face, in Cu, S at 1.3 Å, La at 3.0 Å (the cut goes through a plane of Cu₂, and leaves it partly filled, with Cu)", "the potential has no spin, and was given Y in place of Dy"], "other_endings": [], "bonding": "shortest distance across 2.20 Å (S–Ni, the film's atom first); contacts within 1.17 times their covalent radii and 0.7 Å of both atoms' shortest: S–Ni 2.5 per nm² at 2.20–2.34 Å, Cu–Sb 6.3 per nm² at 2.49–2.77 Å, Cu–Ni 2.5 per nm² at 2.58–2.78 Å, Cu–Dy 10.1 per nm² at 2.91–3.13 Å, S–Dy 3.8 per nm² at 2.93–3.38 Å", "structure": {"cell_A": [[0.0, 8.901, 0.0], [-8.901, 0.0, 0.0], [0.0, 0.0, 60.48]], "symbols": "Ni Dy Sb Dy Sb Ni Ni Dy Sb Dy Sb Ni Ni Dy Sb Dy Sb Ni Ni Dy Sb Dy Sb Ni Ni Dy Sb Dy Sb Ni Ni Dy Sb Dy Sb Ni Ni Dy Sb Dy Sb Ni Ni Dy Sb Dy Sb Ni Ni Dy Sb Dy Sb Ni Ni Dy Sb Dy Sb Ni Ni Dy Sb Dy Sb Ni Ni Dy Sb Dy Sb Ni Ni Dy Sb Dy Sb Ni Ni Dy Sb Dy Sb Ni Cu S La O O La S Cu Cu S La O O La S Cu Cu S La O O La S Cu Cu S La O O La S Cu Cu S La O O La S Cu Cu S La O O La S Cu Cu S La O O La S Cu Cu S La O O La S Cu Cu S La O O La S Cu Cu S La O O La S Cu Cu S La O O La S Cu Cu S La O O La S Cu Cu S La O O La S Cu Cu S La O O La S Cu Cu S La O O La S Cu", "substrate_atoms": 84, "positions_from_the_learned_potential_A": [[-2.22, 4.45, 6.88], [-4.54, 4.45, 8.07], [-2.23, 2.24, 8.03], [-8.82, 4.45, 8.07], [-6.68, 2.22, 8.03], [-8.9, 6.68, 9.65], [-0.0, 2.23, 9.65], [-6.68, 2.22, 11.21], [-8.89, 4.45, 11.21], [-6.68, 6.68, 11.21], [-0.01, 0.0, 11.21], [-2.23, 4.45, 12.78], [-6.68, 4.45, 12.78], [-4.45, 4.45, 14.36], [-6.68, 6.68, 14.36], [0.0, 4.45, 14.36], [-6.68, 2.23, 14.36], [0.0, 6.68, 15.93], [0.0, 2.23, 15.93], [-2.23, 6.68, 17.5], [0.0, 4.45, 17.5], [-2.23, 2.23, 17.5], [0.0, 0.0, 17.5], [-2.23, 4.45, 19.08], [-6.68, 4.45, 19.08], [-4.45, 4.45, 20.65], [-6.68, 6.68, 20.65], [0.0, 4.45, 20.65], [-6.68, 2.23, 20.65], [-8.9, 6.68, 22.22], [-8.9, 2.23, 22.22], [-2.23, 6.67, 23.75], [-0.0, 4.46, 23.85], [-2.23, 2.24, 23.75], [-0.0, 8.89, 23.84], [-2.28, 4.46, 25.44], [-6.63, 4.43, 25.44], [-0.03, 8.68, 27.2], [-2.07, 2.24, 26.8], [-0.01, 4.61, 27.04], [-6.87, 2.2, 26.84], [-8.87, 2.18, 28.43], [-6.67, 0.0, 6.88], [-0.09, 0.0, 8.07], [-6.68, 6.69, 8.03], [-4.37, 0.0, 8.07], [-2.23, 6.67, 8.03], [-4.45, 2.23, 9.65], [-4.45, 6.68, 9.65], [-2.23, 6.67, 11.21], [-4.44, 8.9, 11.21], [-2.23, 2.23, 11.21], [-4.46, 4.45, 11.21], [-6.68, 0.0, 12.78], [-2.23, 0.0, 12.78], [0.0, 0.0, 14.36], [-2.23, 2.23, 14.36], [-4.45, 0.0, 14.36], [-2.23, 6.68, 14.36], [-4.45, 2.23, 15.93], [-4.45, 6.68, 15.93], [-6.68, 2.23, 17.5], [-4.45, 0.0, 17.5], [-6.68, 6.68, 17.5], [-4.45, 4.45, 17.5], [-6.68, 0.0, 19.08], [-2.23, 0.0, 19.08], [0.0, 0.0, 20.65], [-2.23, 2.23, 20.65], [-4.45, 0.0, 20.65], [-2.23, 6.68, 20.65], [-4.45, 2.23, 22.22], [-4.45, 6.68, 22.22], [-6.68, 2.23, 23.77], [-4.45, 0.01, 23.81], [-6.67, 6.66, 23.77], [-4.45, 4.43, 23.89], [-6.72, 0.01, 25.37], [-2.19, 0.02, 25.35], [-4.45, 4.32, 27.49], [-6.49, 6.68, 26.83], [-4.46, 0.23, 26.98], [-2.42, 6.72, 26.79], [-4.43, 6.85, 28.61], [-0.31, 0.27, 53.6], [-7.44, 1.16, 52.82], [-8.32, 7.4, 51.07], [-0.31, 0.27, 49.84], [-6.54, 8.28, 49.82], [-7.43, 1.16, 48.57], [-8.32, 7.39, 46.98], [-0.31, 0.27, 45.65], [-6.54, 8.29, 45.64], [-7.43, 1.16, 44.31], [-8.32, 7.4, 42.69], [-0.32, 0.27, 41.43], [-6.54, 8.28, 41.43], [-7.44, 1.16, 40.17], [-8.32, 7.39, 38.56], [-0.31, 0.27, 37.22], [-6.54, 8.29, 37.22], [-7.43, 1.16, 35.88], [-8.31, 7.38, 34.27], [-0.32, 0.27, 33.06], [-6.55, 8.29, 32.98], [-7.48, 1.18, 31.78], [-8.45, 7.4, 30.05], [-6.54, 8.22, 29.09], [-5.65, 2.05, 53.6], [-3.88, 2.94, 52.82], [-4.76, 0.27, 51.07], [-5.65, 2.05, 49.84], [-2.98, 1.16, 49.82], [-3.87, 2.94, 48.57], [-4.76, 0.27, 46.98], [-5.65, 2.05, 45.65], [-2.98, 1.17, 45.64], [-3.87, 2.94, 44.31], [-4.76, 0.28, 42.69], [-5.66, 2.05, 41.43], [-2.98, 1.16, 41.43], [-3.87, 2.94, 40.17], [-4.76, 0.27, 38.56], [-5.65, 2.05, 37.22], [-2.98, 1.17, 37.22], [-3.87, 2.94, 35.88], [-4.78, 0.28, 34.28], [-5.67, 2.05, 33.01], [-3.0, 1.17, 33.03], [-3.88, 3.0, 31.81], [-4.59, 0.11, 29.88], [-3.11, 1.79, 29.06], [-7.43, 5.61, 53.6], [-5.66, 6.5, 52.82], [-6.54, 3.83, 51.07], [-7.43, 5.61, 49.84], [-4.76, 4.72, 49.82], [-5.65, 6.5, 48.57], [-6.54, 3.83, 46.98], [-7.43, 5.61, 45.65], [-4.76, 4.73, 45.64], [-5.65, 6.5, 44.31], [-6.54, 3.84, 42.69], [-7.44, 5.61, 41.43], [-4.76, 4.72, 41.43], [-5.66, 6.5, 40.17], [-6.54, 3.83, 38.56], [-7.43, 5.61, 37.22], [-4.76, 4.73, 37.22], [-5.65, 6.5, 35.88], [-6.56, 3.83, 34.3], [-7.43, 5.6, 33.01], [-4.74, 4.73, 33.11], [-5.6, 6.47, 31.82], [-6.49, 3.83, 30.2], [-6.96, 5.73, 29.14], [-3.87, 7.39, 53.6], [-2.1, 8.28, 52.82], [-2.98, 5.62, 51.07], [-3.87, 7.39, 49.84], [-1.2, 6.5, 49.82], [-2.09, 8.28, 48.57], [-2.98, 5.61, 46.98], [-3.87, 7.39, 45.65], [-1.2, 6.51, 45.64], [-2.09, 8.28, 44.31], [-2.98, 5.62, 42.69], [-3.88, 7.39, 41.43], [-1.2, 6.5, 41.43], [-2.09, 8.28, 40.17], [-2.98, 5.61, 38.56], [-3.87, 7.39, 37.22], [-1.2, 6.51, 37.22], [-2.09, 8.28, 35.88], [-2.95, 5.63, 34.32], [-3.85, 7.4, 33.04], [-1.19, 6.5, 32.99], [-2.09, 8.3, 31.79], [-3.19, 5.46, 29.97], [-1.38, 6.54, 29.06], [-2.09, 3.83, 53.6], [-0.32, 4.72, 52.82], [-1.2, 2.05, 51.07], [-2.09, 3.83, 49.84], [-8.32, 2.94, 49.82], [-0.31, 4.72, 48.57], [-1.2, 2.05, 46.98], [-2.09, 3.83, 45.65], [-8.32, 2.95, 45.64], [-0.31, 4.72, 44.31], [-1.2, 2.06, 42.69], [-2.1, 3.83, 41.43], [-8.32, 2.94, 41.43], [-0.31, 4.72, 40.17], [-1.2, 2.05, 38.56], [-2.09, 3.83, 37.22], [-8.32, 2.95, 37.22], [-0.31, 4.72, 35.88], [-1.22, 2.06, 34.3], [-2.08, 3.85, 33.05], [-8.34, 2.94, 33.05], [-0.31, 4.69, 31.76], [-1.16, 2.01, 30.25], [-5.68, 2.0, 29.05]], "relaxed_positions_A": [[-2.22, 4.45, 6.88], [-4.54, 4.45, 8.07], [-2.23, 2.24, 8.03], [-8.82, 4.45, 8.07], [-6.68, 2.22, 8.03], [-8.9, 6.68, 9.65], [-0.0, 2.23, 9.65], [-6.68, 2.22, 11.21], [-8.89, 4.45, 11.21], [-6.68, 6.68, 11.21], [-0.01, 0.0, 11.21], [-2.23, 4.45, 12.78], [-6.68, 4.45, 12.78], [-4.45, 4.45, 14.36], [-6.68, 6.68, 14.36], [0.0, 4.45, 14.36], [-6.68, 2.23, 14.36], [0.0, 6.68, 15.93], [0.0, 2.23, 15.93], [-2.23, 6.68, 17.5], [0.0, 4.45, 17.5], [-2.23, 2.23, 17.5], [0.0, 0.0, 17.5], [-2.23, 4.45, 19.08], [-6.68, 4.45, 19.08], [-4.45, 4.45, 20.65], [-6.68, 6.68, 20.65], [0.0, 4.45, 20.65], [-6.68, 2.23, 20.65], [-8.9, 6.68, 22.22], [-8.9, 2.23, 22.22], [-2.23, 6.66, 23.75], [-0.0, 4.46, 23.84], [-2.23, 2.24, 23.75], [-0.01, 8.89, 23.84], [-2.25, 4.46, 25.43], [-6.68, 4.42, 25.41], [-0.03, 8.69, 27.19], [-2.09, 2.23, 26.8], [-0.01, 4.55, 27.03], [-6.84, 2.19, 26.81], [-8.86, 2.13, 28.38], [-6.67, 0.0, 6.88], [-0.09, 0.0, 8.07], [-6.68, 6.69, 8.03], [-4.37, 0.0, 8.07], [-2.23, 6.67, 8.03], [-4.45, 2.23, 9.65], [-4.45, 6.68, 9.65], [-2.23, 6.67, 11.21], [-4.44, 8.9, 11.21], [-2.23, 2.23, 11.21], [-4.46, 4.45, 11.21], [-6.68, 0.0, 12.78], [-2.23, 0.0, 12.78], [0.0, 0.0, 14.36], [-2.23, 2.23, 14.36], [-4.45, 0.0, 14.36], [-2.23, 6.68, 14.36], [-4.45, 2.23, 15.93], [-4.45, 6.68, 15.93], [-6.68, 2.23, 17.5], [-4.45, 0.0, 17.5], [-6.68, 6.68, 17.5], [-4.45, 4.45, 17.5], [-6.68, 0.0, 19.08], [-2.23, 0.0, 19.08], [0.0, 0.0, 20.65], [-2.23, 2.23, 20.65], [-4.45, 0.0, 20.65], [-2.23, 6.68, 20.65], [-4.45, 2.23, 22.22], [-4.45, 6.68, 22.22], [-6.67, 2.22, 23.76], [-4.45, 0.0, 23.8], [-6.67, 6.66, 23.75], [-4.46, 4.43, 23.89], [-6.71, 0.0, 25.35], [-2.22, -0.0, 25.34], [-4.48, 4.32, 27.47], [-6.52, 6.67, 26.8], [-4.46, 0.21, 26.98], [-2.43, 6.71, 26.8], [-4.47, 6.8, 28.49], [-0.3, 0.29, 53.64], [-7.43, 1.19, 52.86], [-8.31, 7.42, 51.11], [-0.3, 0.3, 49.88], [-6.53, 8.31, 49.86], [-7.42, 1.19, 48.61], [-8.31, 7.42, 47.02], [-0.3, 0.3, 45.69], [-6.53, 8.31, 45.69], [-7.42, 1.19, 44.35], [-8.31, 7.42, 42.73], [-0.31, 0.3, 41.47], [-6.53, 8.31, 41.47], [-7.43, 1.19, 40.21], [-8.31, 7.42, 38.6], [-0.3, 0.3, 37.26], [-6.53, 8.31, 37.26], [-7.42, 1.19, 35.92], [-8.3, 7.41, 34.28], [-0.32, 0.29, 33.08], [-6.53, 8.31, 33.0], [-7.48, 1.21, 31.78], [-8.43, 7.45, 30.06], [-6.52, 8.25, 29.07], [-5.64, 2.07, 53.64], [-3.87, 2.97, 52.86], [-4.75, 0.3, 51.11], [-5.64, 2.08, 49.88], [-2.97, 1.19, 49.86], [-3.86, 2.97, 48.61], [-4.75, 0.3, 47.02], [-5.64, 2.08, 45.69], [-2.97, 1.19, 45.69], [-3.86, 2.97, 44.35], [-4.75, 0.3, 42.73], [-5.65, 2.08, 41.47], [-2.97, 1.19, 41.47], [-3.86, 2.97, 40.21], [-4.75, 0.3, 38.6], [-5.64, 2.08, 37.26], [-2.97, 1.19, 37.26], [-3.86, 2.97, 35.92], [-4.77, 0.31, 34.29], [-5.66, 2.09, 33.02], [-2.99, 1.2, 33.03], [-3.87, 3.02, 31.81], [-4.61, 0.22, 29.91], [-3.02, 1.63, 29.07], [-7.42, 5.63, 53.64], [-5.65, 6.53, 52.86], [-6.53, 3.86, 51.11], [-7.42, 5.64, 49.88], [-4.75, 4.75, 49.86], [-5.64, 6.53, 48.61], [-6.53, 3.86, 47.02], [-7.42, 5.64, 45.69], [-4.75, 4.75, 45.69], [-5.64, 6.53, 44.35], [-6.53, 3.86, 42.73], [-7.43, 5.64, 41.47], [-4.75, 4.75, 41.47], [-5.64, 6.53, 40.21], [-6.53, 3.86, 38.6], [-7.42, 5.64, 37.26], [-4.75, 4.75, 37.26], [-5.64, 6.53, 35.92], [-6.54, 3.85, 34.32], [-7.42, 5.63, 33.03], [-4.73, 4.76, 33.12], [-5.59, 6.5, 31.81], [-6.44, 3.9, 30.19], [-6.98, 5.77, 29.1], [-3.86, 7.41, 53.64], [-2.09, 8.31, 52.86], [-2.97, 5.64, 51.11], [-3.86, 7.42, 49.88], [-1.19, 6.53, 49.86], [-2.08, 8.31, 48.61], [-2.97, 5.64, 47.02], [-3.86, 7.42, 45.69], [-1.19, 6.53, 45.69], [-2.08, 8.31, 44.35], [-2.97, 5.64, 42.73], [-3.87, 7.42, 41.47], [-1.19, 6.53, 41.47], [-2.08, 8.31, 40.21], [-2.97, 5.64, 38.6], [-3.86, 7.42, 37.26], [-1.19, 6.53, 37.26], [-2.08, 8.31, 35.92], [-2.94, 5.66, 34.33], [-3.84, 7.43, 33.04], [-1.19, 6.53, 33.0], [-2.07, 8.33, 31.78], [-3.17, 5.52, 29.96], [-1.31, 6.52, 29.05], [-2.08, 3.85, 53.64], [-0.31, 4.75, 52.86], [-1.19, 2.08, 51.11], [-2.08, 3.86, 49.88], [-8.31, 2.97, 49.86], [-0.3, 4.75, 48.61], [-1.19, 2.08, 47.02], [-2.08, 3.86, 45.69], [-8.31, 2.97, 45.69], [-0.3, 4.75, 44.35], [-1.19, 2.08, 42.73], [-2.09, 3.86, 41.47], [-8.31, 2.97, 41.47], [-0.3, 4.75, 40.21], [-1.19, 2.08, 38.6], [-2.08, 3.86, 37.26], [-8.31, 2.97, 37.26], [-0.3, 4.75, 35.92], [-1.21, 2.08, 34.32], [-2.08, 3.88, 33.05], [-8.33, 2.97, 33.07], [-0.29, 4.72, 31.76], [-1.11, 2.05, 30.25], [-5.81, 2.0, 29.07]], "largest_force_eV_per_A": 0.018}, "notes_on_the_results": {"warnings": ["DyNiSb's bare levels, and so the dipole, are those of its partly filled plane, and may be far from a real surface's. So may the line-up, where the crystals hardly bond.", "LaCuOS's bare levels, and so the dipole, are those of its partly filled plane, and may be far from a real surface's. So may the line-up, where the crystals hardly bond.", "The joined cell has rearranged, moving an atom of Cu in LaCuOS by 2.7 Å, and another search could end elsewhere.", "Alone, the slab of LaCuOS has rearranged, moving an atom of Cu by 3.0 Å. Its bare levels are that slab's, and the work is measured against it.", "The joined cell is the search's own, and wasn't started again from the lower bare film, so it may not be the lowest. A lower one would have a higher work, and could have another line-up and dipole.", "The comparison with measurements had each search's own bare slabs and joined cell, so it doesn't test a work that is found this way."]}, "run_times": ["structure search with the learned potential PET-MAD and D3 (204 atoms): 515 s on 16 vCPUs (AMD EPYC).", "r²SCAN+rVV10 potentials and edges of a bulk crystal in our DFT code, 2 runs (3 to 8 atoms): 4 to 6 s each on 16 vCPUs (AMD EPYC).", "HSE06 band edges of a bulk crystal in our DFT code (3 atoms): 20 s on 16 vCPUs (AMD EPYC).", "HSE06 band edges of a bulk crystal in our DFT code (8 atoms): 9 s on 16 vCPUs (AMD EPYC).", "r²SCAN+rVV10 relaxation of a slab in our DFT code, 3 runs (84 to 204 atoms): 127 to 2,047 s each on 16 vCPUs (Intel Xeon).", "r²SCAN+rVV10 single point of a slab in our DFT code (204 atoms): 420 s on 60 vCPUs (Intel Xeon).", "r²SCAN+rVV10 single point of a slab in our DFT code, 2 runs (84 to 120 atoms): 253 to 266 s each on 16 vCPUs (AMD EPYC).", "r²SCAN+rVV10 relaxation of the film that starts from the table's slab in our DFT code (120 atoms): 146 s on 16 vCPUs (Intel Xeon).", "r²SCAN+rVV10 single point of the film that starts from the table's slab in our DFT code (120 atoms): 387 s on 16 vCPUs (Intel Xeon).", "HSE06 band edges of DyNiSb, at listed points and over the zone, in our DFT code (3 atoms): 13 s on 16 vCPUs (Intel Xeon).", "HSE06 band edges of LaCuOS, at listed points and over the zone, in our DFT code (8 atoms): 12 s on 16 vCPUs (Intel Xeon)."]}